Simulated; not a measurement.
{"formula": "Hf6AgAs2", "space_group": "P-62m", "property": "orbital make-up of the electronic states", "method": {"name": "r²SCAN, with Löwdin's projections of the states", "program": "our DFT code", "known_error": "In our tests on 61 crystals, our DFT code and VASP agreed within 0.05 eV on a centre and 1 point on a share nine times in ten, but another choice of orbitals often changes a share by 10 to 60% of itself, and typically moves a centre by 0.1 eV, or by 0.3 for an early metal's d and 0.7 for a metal's p."}, "notes": ["Our DFT code projects the states on free atoms' orbitals, made orthogonal by Löwdin's method, and our own script averages over energy, so counts and shares are approximate.", "A shell's centre is the mean energy of the middle 80% of its filled states, over all its element's atoms, and its marks are the means around their 10% and 90% points. Its count includes its share of the bonds, so a formally empty shell has one too.", "Energies are from the Fermi level, and states are counted down to −12 eV, or −17 for Hf 5d, As 4s and As 4p. A shell may have gaps between its marks, so its centre is a mean and needn't be a level. Weight in a distant band can pull a mark far out, and the centre too.", "Densities of states are of both spins, and are converged to about 5%, except beside narrow peaks and in dips. Those at the Fermi level are averaged over about 0.1 eV, so beside a steep edge they take in its tail.", "The rest of the states lies in shells that aren't named, such as most elements' outer s, or in no orbital, as between the atoms. Most metals' empty p shells aren't projected on, so their neighbours' counts and shares take in part of that weight.", "These states are calculated without spin–orbit coupling, which would split Hf 5d."], "structure": {"cell": {"a": 7.465, "c": 3.668}, "sites": [["Hf", "3f", 0.4109, 0, 0], ["Hf", "3g", 0.7371, 0, 0.5], ["Ag", "1a", 0, 0, 0], ["As", "2d", "1/3", "2/3", 0.5]], "relaxed_in": "r²SCAN", "starting_structure": "a guess, made by putting other elements into a known structure and scaling its cell"}, "values": {"filled_shells": {"Hf 5d": {"electrons_per_atom": 3.1, "centre_eV": -1.97, "lower_mark_eV": -6.0, "upper_mark_eV": -0.3}, "Ag 4d": {"electrons_per_atom": 9.5, "centre_eV": -6.34, "lower_mark_eV": -6.6, "upper_mark_eV": -5.6}, "As 4s": {"electrons_per_atom": 1.5, "centre_eV": -12.04, "lower_mark_eV": -12.6, "upper_mark_eV": -9.5}, "As 4p": {"electrons_per_atom": 3.7, "centre_eV": -4.2, "lower_mark_eV": -5.9, "upper_mark_eV": -2.0}}, "states_at_the_fermi_level_per_eV_per_atom": 0.63, "mean_states_per_eV_per_atom_in_ranges_from_the_fermi_level": {"−1.5 to 0 eV": 0.89, "−0.3 to 0 eV": 0.7, "0 to 0.3 eV": 0.52, "0 to 1.5 eV": 0.59}, "shares_at_the_fermi_level_percent": {"Hf 5d": 86, "As 4p": 3, "Ag 4d": 2, "the rest": 8}, "states_at_the_fermi_level_per_eV_per_atom_of_its_element": {"Hf 5d": 0.82, "Ag 4d": 0.14, "As 4s": 0.011, "As 4p": 0.091}}, "ground_state": {"method": "r²SCAN", "program": "our DFT code", "energy_above_hull_meV_per_atom": 134, "magnetic_order": "none"}, "notes_on_the_results": {"notes": ["Within 1.5 eV of the Fermi level the density of states, per eV and atom and averaged over about 0.1 eV, is highest (1.36) at −1.20 eV. It stays above half of that from −1.38 to −0.03 eV. Within 1.5 eV of the Fermi level it is lowest (0.36) at +0.65 eV."]}, "run_times": {"this_property": ["Our DFT code, r²SCAN single point with density of states (9 atoms, 360 k-points, 1,800-point k-mesh for the density of states): 25 s on 16 vCPUs (AMD EPYC)."]}}